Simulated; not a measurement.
{"property": "nucleation of a metal on a surface: a small cluster, flat against heaped", "metal": "Sb", "atoms": 5, "substrate": "bare ZrN(100)", "series": ["Sb clusters on bare ZrN(100), by the number of atoms", "Clusters of 5 atoms on bare ZrN(100), by the metal", "Clusters of 5 Sb atoms, by the substrate"], "slab": "The slab was cut from the bulk crystal, with 4 atomic layers. The lowest 2 are held at the bulk's places. Its cell has 104 atoms. ", "method": "Plane-wave PAW DFT, with a dipole correction, a 3×3 k-mesh and 0.15 eV of Gaussian smearing, from which the energies are extrapolated to none. r²SCAN+rVV10 (cutoff 510 eV) chose the structures. RPBE (510 eV) and PBEsol (510 eV) relaxed those again wherever they give a value, with no wider search. All are on r²SCAN+rVV10's lattice. In the DFT code each final energy had a search for lower electronic states with collinear spins, which doesn't try every magnetic order. There is no spin–orbit, zero-point or thermal term, and no vibrations were calculated. The free atom is in each method's lowest state, which needn't be the real atom's.", "search": "The learned potentials PET-MAD-S v1.6.0 and PET-OMat-S v1.0.0 (with D3) and a third one relaxed 470 random, grown and altered starts, and any that split or came within 4.3 Å of its periodic image was dropped. r²SCAN+rVV10 at 450 eV on a 2×2 k-mesh shifted off Γ began to relax 22 of their low structures, and went on with 4, of which 3 had the full settings. A potential also chose some of the relaxations' steps, but every structure here ends on DFT's own forces (at most 0.06 eV/Å, or 0.08 in the other relaxed methods).", "definitions": "A cluster is heaped if an atom sits on top of others, or stands over 1.2 Å above one and clearly further from the slab, so an upright one counts. Any other is called flat, and can be tilted, puckered or even three-dimensional. Either may be a saddle. One under which a bond of the slab has parted counts apart, as reacted. Reactions, alloying and defects weren't searched for. But for their difference, the energies are of the lower of flat and heaped, and a positive binding is a gain.", "known_errors": "This method missed our own marks against measurements. In r²SCAN+rVV10, dimers' binding on metals had a median error of 47% (0.09 eV; always guessing the measured median gives 34%), too strong in 6 of 14, with the right sign in 10 of 11 changes over 0.1 eV. Lone atoms' binding, nearly all on metals, had a median error of 26% (0.53 eV; always guessing the measured median gives 15%), too strong in 21 of 26, with the right sign in 48 of 62 changes over 0.1 eV. Whether the flat cluster of six is the lower gave the observed wetting in 50 of 59 pairs, and wrongly said 'wets' in 9 and 'does not wet' in 0, while guessing that metals alone are wetted gets 50. No nitride, silica or passivated face was among these. A search of twice the effort from another seed, on 25 random pairs of this sort, ended over 0.1 eV lower for 8 of 129 structures and as much higher for 1 (by at most 1.2 eV, or 11% of that one's binding against free atoms). It found 6 forms that the first hadn't, and missed 3. With a denser mesh (and a metal one layer thicker) or a wider sheet, the binding per atom of 12 clusters of four against free atoms moved by at most 0.09 eV (2%). Heaped less flat moved by at most 0.11 eV (10% of its mean size), but for one case whose new search missed the lowest heap, by 2.0 eV.", "doubts": ["Some of these results are doubtful; see the notes after them."], "note": "Its flat form's atoms differ in height by 0.9 Å, so that form isn't a level layer.", "energies_eV": {"heaped less flat, for the whole cluster (positive if flat is lower)": {"r²SCAN+rVV10": 0.78, "RPBE": 0.58, "PBEsol": 0.39}, "binding per atom, against lone adatoms": {"r²SCAN+rVV10": -0.12, "RPBE": 0.06, "PBEsol": -0.1}, "binding of the last atom, against a lone adatom": {"r²SCAN+rVV10": -0.26, "RPBE": -0.3, "PBEsol": -0.18}, "binding per atom, against free atoms": {"r²SCAN+rVV10": 3.37, "RPBE": 2.64, "PBEsol": 3.41}, "binding against two clusters, of 3 and 2 atoms": {"r²SCAN+rVV10": 0.51, "RPBE": 0.36, "PBEsol": 0.81}}, "agreement_on_the_sign": {"heaped less flat, for the whole cluster (positive if flat is lower)": "all 3 methods agree", "binding per atom, against lone adatoms": "the methods disagree"}, "structures_in_r²SCAN+rVV10": {"surface_cell_ang": [[11.67, 0.0], [0.0, 11.67]], "flat": {"shape": "planar", "raised_atoms": 0, "distances_between_neighbours_ang": [2.83, 2.84, 2.85, 2.85, 3.62], "each_atom's_nearest_in_the_slab_ang": ["Zr 3.10, Zr 3.14, N 3.46, N 3.46", "Zr 3.08, Zr 3.16, N 3.39, N 3.53", "Zr 3.10, Zr 3.14, N 3.45, N 3.46", "Zr 3.13, Zr 3.14, N 3.45, N 3.57", "N 2.18"], "heights_over_the_clean_slab's_highest_atom_but_H_ang": [2.87, 2.84, 2.84, 2.93, 2.0], "largest_move_of_a_slab_atom_but_H_ang": 0.61, "bader_charge_e": -1.98, "atoms'_Hirshfeld_moments_muB": [0.0, 0.0, 0.0, 0.0, 0.0], "moment_of_the_cell_muB": 0.0, "work_function_eV": 4.07, "binding_within_the_cluster_lifted_off_and_frozen_eV": 7.39, "binding_of_that_frozen_cluster_to_the_slab_eV": 9.44, "distance_to_its_periodic_image_ang": 5.4, "atoms_from_its_middle_ang": ["Sb 1.91 -0.16 0.17", "Sb -1.38 2.21 0.14", "Sb 1.42 2.65 0.15", "Sb -0.91 -0.60 0.24", "Sb -1.04 -4.10 -0.70"], "nearest_slab_atoms_ang": ["N -1.07 -4.02 -2.88", "Zr -0.61 -6.33 -2.75", "Zr -2.41 2.69 -2.72", "Zr 2.09 3.58 -2.73", "Zr 0.28 0.93 -2.23", "Zr 1.24 -3.60 -2.74", "Zr -1.51 -1.72 -2.63", "Zr -3.37 -4.48 -2.75", "Zr 2.95 -0.86 -2.71", "N -0.17 3.19 -2.87"]}, "heaped": {"shape": "three-dimensional", "raised_atoms": 1, "distances_between_neighbours_ang": [2.96, 2.96, 2.96, 2.96, 3.26, 3.26, 3.26, 3.27], "each_atom's_nearest_in_the_slab_ang": ["N 2.89, Zr 2.99, Zr 2.99", "N 4.60", "N 2.89, Zr 2.99, Zr 2.99", "N 2.89, Zr 2.99, Zr 2.99", "N 2.89, Zr 2.99, Zr 2.99"], "heights_over_the_clean_slab's_highest_atom_but_H_ang": [2.55, 4.4, 2.55, 2.55, 2.55], "largest_move_of_a_slab_atom_but_H_ang": 0.28, "bader_charge_e": -1.88, "atoms'_Hirshfeld_moments_muB": [0.0, 0.0, 0.0, 0.0, 0.0], "moment_of_the_cell_muB": 0.0, "work_function_eV": 3.98, "binding_within_the_cluster_lifted_off_and_frozen_eV": 8.71, "binding_of_that_frozen_cluster_to_the_slab_eV": 7.35, "distance_to_its_periodic_image_ang": 8.2, "atoms_from_its_middle_ang": ["Sb -1.28 -1.92 -0.37", "Sb 0.00 0.00 1.48", "Sb -1.92 1.28 -0.37", "Sb 1.28 1.92 -0.37", "Sb 1.92 -1.28 -0.37"], "nearest_slab_atoms_ang": ["N 2.76 -1.84 -3.08", "N 1.84 2.76 -3.08", "N -2.76 1.84 -3.08", "N -1.84 -2.76 -3.08", "Zr 2.22 0.45 -2.79", "Zr 0.44 -2.22 -2.79", "Zr -0.45 2.22 -2.79", "Zr -2.22 -0.45 -2.79"]}}, "lone_adatom": {"binding_against_the_free_atom_eV": {"r²SCAN+rVV10": 3.49, "RPBE": 2.58, "PBEsol": 3.51}, "in_r²SCAN+rVV10": {"each_atom's_nearest_in_the_slab_ang": ["N 2.18"], "heights_over_the_clean_slab's_highest_atom_but_H_ang": [2.0], "largest_move_of_a_slab_atom_but_H_ang": 0.18, "bader_charge_e": -0.51, "atoms'_Hirshfeld_moments_muB": [0.0], "moment_of_the_cell_muB": 0.0, "work_function_eV": 2.75}}, "free_atom's_unpaired_electrons": {"r²SCAN+rVV10": 3.0, "RPBE": 3.0, "PBEsol": 3.0}, "clean_slab_in_r²SCAN+rVV10": {"work_function_eV": 2.29}, "other_runs": "Those of the lone adatom, the clean slab and the other references are in this pair's record of two atoms, and each smaller cluster's in its own.", "notes_on_the_results": {"doubts": ["The program questioned the state or energy of the heaped cluster of 4 in r²SCAN+rVV10 (density_in_vacuum), the heaped cluster of 4 in RPBE (density_in_vacuum), the heaped cluster in r²SCAN+rVV10 (density_in_vacuum) and the heaped cluster in RPBE (density_in_vacuum)."]}, "run_times": ["relaxations with a learned potential, and not DFT, 5 runs (109 atoms): 1 to 24 s each on one shared H100.", "search for a cluster's structures on the learned potential PET-MAD-S v1.6.0 (109 atoms): 696 s on 8 vCPUs (AMD EPYC).", "search for a cluster's structures on the learned potential PET-OMat-S v1.0.0 (109 atoms): 438 s on 8 vCPUs (AMD EPYC).", "r²SCAN+rVV10 points of a first look at a cluster, in the DFT code, 9 runs (109 atoms): 97 to 315 s each on 8 vCPUs (AMD EPYC, Intel Xeon).", "r²SCAN+rVV10 points of a first look at a cluster (first steps chosen on PET-MAD-S v1.6.0, corrected to them), in the DFT code, 6 runs (109 atoms): 102 to 388 s each on 8 vCPUs (AMD EPYC, Intel Xeon).", "r²SCAN+rVV10 points of a first look at a cluster (first steps chosen on PET-OMat-S v1.0.0, corrected to them), in the DFT code, 7 runs (109 atoms): 105 to 253 s each on 8 vCPUs (AMD EPYC, Intel Xeon).", "r²SCAN+rVV10 points that relax a cluster (first steps chosen on PET-MAD-S v1.6.0, corrected to them), in the DFT code (109 atoms): 326 s on 8 vCPUs (Intel Xeon).", "r²SCAN+rVV10 points that relax a cluster (first steps chosen on PET-OMat-S v1.0.0, corrected to them), in the DFT code (109 atoms): 991 s on 8 vCPUs (Intel Xeon).", "r²SCAN+rVV10 points that relax a cluster, with the search for lower states (first steps chosen on PET-OMat-S v1.0.0, corrected to them), in the DFT code (109 atoms): 2,267 s on 32 vCPUs (Intel Xeon).", "r²SCAN+rVV10 points that relax a cluster, with the search for lower states, in the DFT code (109 atoms): 1,535 s on 32 vCPUs (AMD EPYC).", "r²SCAN+rVV10 points that relax a cluster, with the search for lower states (first steps chosen on PET-MAD-S v1.6.0, corrected to them), in the DFT code (109 atoms): 979 s on 32 vCPUs (AMD EPYC).", "RPBE points that relax a cluster, with the search for lower states (first steps chosen on PET-OMat-S v1.0.0, corrected to them), in the DFT code (109 atoms): 833 s on 32 vCPUs (Intel Xeon).", "PBEsol points that relax a cluster, with the search for lower states (first steps chosen on PET-OMat-S v1.0.0, corrected to them), in the DFT code (109 atoms): 381 s on 32 vCPUs (Intel Xeon).", "r²SCAN+rVV10 single points of a cluster lifted off its slab, with the search for lower states, in the DFT code, 2 runs (5 atoms): 141 to 165 s each on 8 vCPUs (AMD EPYC 9755).", "RPBE points that relax a cluster, with the search for lower states (first steps chosen on PET-MAD-S v1.6.0, corrected to them), in the DFT code (109 atoms): 299 s on 32 vCPUs (AMD EPYC).", "PBEsol points that relax a cluster, with the search for lower states (first steps chosen on PET-MAD-S v1.6.0, corrected to them), in the DFT code (109 atoms): 267 s on 32 vCPUs (AMD EPYC)."]}